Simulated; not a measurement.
{"formula": "Sc2Te2S2O13", "space_group": "P-1", "property": "orbital make-up of the electronic states", "method": {"name": "r²SCAN, with Löwdin's projections of the states", "program": "our DFT code", "known_error": "In our tests on 61 crystals, our DFT code and VASP agreed within 0.05 eV on a centre and 1 point on a share nine times in ten, but another choice of orbitals often changes a share by 10 to 60% of itself, and typically moves a centre by 0.1 eV, or by 0.3 for an early metal's d and 0.7 for a metal's p."}, "notes": ["Our DFT code projects the states on free atoms' orbitals, made orthogonal by Löwdin's method, and our own script averages over energy, so counts and shares are approximate.", "A shell's centre is the mean energy of the middle 80% of its filled states, over all its element's atoms, and its marks are the means around their 10% and 90% points. Its count includes its share of the bonds, so a formally empty shell has one too.", "What a shell has below the lowest energy that is counted, as in the 2s bands of N, O and F, is left out, so its count can be short.", "Energies are from the valence-band top, and states are counted down to −12 eV, or −17 for Te 5s. A shell may have gaps between its marks, so its centre is a mean and needn't be a level. Weight in a distant band can pull a mark far out, and the centre too.", "The shares of the highest filled and the lowest empty state are means over any states that are degenerate with them. Those within 0.3 eV can differ, since a flatter band nearby can outweigh that state.", "The rest of the states lies in shells that aren't named, such as most elements' outer s, or in no orbital, as between the atoms. Most metals' empty p shells aren't projected on, so their neighbours' counts and shares take in part of that weight.", "The d shell of Sc is wide enough to take in part of the neighbours' states, so its weight in the filled states can be too high.", "These states are calculated without spin–orbit coupling, which would split Te 5p.", "The remaining notes are on the crystal's structure and ground state.", "The gap in r²SCAN is typically 20 to 30% too narrow, by our tests."], "structure": {"cell": {"a": 5.188, "b": 7.993, "c": 12.944, "alpha": 89.32, "beta": 87.74, "gamma": 72.42}, "sites": [["Sc", "2i", 0.0925, 0.2326, 0.3809], ["Sc", "2i", 0.2318, 0.2272, 0.8742], ["Te", "2i", 0.4383, 0.5771, 0.3696], ["Te", "2i", 0.4571, 0.4415, 0.1184], ["S", "2i", 0.1155, 0.0834, 0.1278], ["S", "2i", 0.2681, 0.0746, 0.6206], ["O", "2i", 0.0453, 0.1913, 0.2232], ["O", "2i", 0.1071, 0.9872, 0.894], ["O", "2i", 0.1161, 0.5932, 0.1335], ["O", "2i", 0.1522, 0.9354, 0.5943], ["O", "2i", 0.1447, 0.1645, 0.7171], ["O", "2i", 0.152, 0.2022, 0.044], ["O", "2i", 0.2088, 0.2099, 0.5375], ["O", "2i", 0.2502, 0.5686, 0.5717], ["O", "2i", 0.299, 0.3974, 0.3351], ["O", "2i", 0.369, 0.9409, 0.1406], ["O", "2i", 0.3876, 0.4044, 0.9598], ["O", "2i", 0.4112, 0.418, 0.7694], ["O", "2i", 0.4371, 0.9966, 0.3695]], "relaxed_in": "r²SCAN", "starting_structure": "a guess, made by putting other elements into another crystal's structure, and relaxing or resizing it with learned potentials"}, "values": {"filled_shells": {"Sc 3d": {"electrons_per_atom": 1.1, "centre_eV": -3.45, "lower_mark_eV": -7.6, "upper_mark_eV": -0.9}, "Te 5s": {"electrons_per_atom": 1.4, "centre_eV": -7.66, "lower_mark_eV": -10.4, "upper_mark_eV": -0.7}, "Te 5p": {"electrons_per_atom": 1.9, "centre_eV": -3.84, "lower_mark_eV": -5.8, "upper_mark_eV": -0.9}, "S 3p": {"electrons_per_atom": 1.2, "centre_eV": -6.45, "lower_mark_eV": -7.0, "upper_mark_eV": -3.8}, "O 2p": {"electrons_per_atom": 4.9, "centre_eV": -2.74, "lower_mark_eV": -6.9, "upper_mark_eV": -0.5}}, "shares_within_0.3_eV_of_the_valence_band_top_percent": {"O 2p": 85, "Te 5s": 6, "Te 5p": 6, "Sc 3d": 1, "the rest": 2}, "shares_within_0.3_eV_of_the_conduction_band_bottom_percent": {"Te 5p": 55, "Sc 3d": 19, "O 2p": 12, "the rest": 14}, "shares_of_the_highest_filled_state_percent": {"O 2p": 80, "Te 5s": 9, "Te 5p": 8, "Sc 3d": 1, "the rest": 2}, "shares_of_the_lowest_empty_state_percent": {"Te 5p": 54, "Sc 3d": 19, "O 2p": 11, "the rest": 15}}, "ground_state": {"method": "r²SCAN", "program": "our DFT code", "energy_above_hull_meV_per_atom": 0, "magnetic_order": "none"}, "run_times": {"this_property": ["Our DFT code, r²SCAN single point with density of states (38 atoms, 60 k-points, 440-point k-mesh for the density of states): 2.7 min on 16 vCPUs (Intel Xeon)."]}}